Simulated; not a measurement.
{"formula": "CaAu2Ga5", "space_group": "C2/m", "property": "plasma frequency and Fermi velocity", "method": {"name": "r²SCAN", "program": "The DFT code and BoltzTraP2 26.3.1", "known_error": "In our tests on 28 metals, its plasma frequencies missed the measured ones by 13% in the median and were mostly too high, most of all in the magnets Fe and FeSn, at 1.7 and 2.6 times the measured."}, "notes": ["BoltzTraP2 interpolated the bands from 2713 irreducible k-points. The sums over the Fermi surface are at 300 K, without spin–orbit coupling. The plasma frequency is Drude's, unscreened. All electrons are taken to have one mean free path λ, which isn't calculated. Correlations that make electrons heavier are left out."], "values": {"plasma_frequency_eV": 5.45, "rms_fermi_velocity_1e5_m_per_s": 8.05, "resistivity_times_mean_free_path_1e-16_ohm_m2": 14.0, "lowest_plasma_frequency_eV": 4.94, "highest_plasma_frequency_eV": 5.9, "resistivity_times_mean_free_path_along_best_axis_1e-16_ohm_m2": 12.4, "resistivity_times_mean_free_path_along_worst_axis_1e-16_ohm_m2": 16.2}, "structure": {"cell": {"a": 10.707, "b": 7.482, "c": 4.084, "beta": 110.25}, "sites": [["Ca", "2a", 0, 0, 0], ["Au", "4i", 0.2401, 0, 0.7127], ["Ga", "2b", 0, 0.5, 0], ["Ga", "8j", 0.1364, 0.3111, 0.6514]], "relaxed_in": "r²SCAN", "starting_structure": "a guess, made by putting other elements into a known structure and scaling its cell"}, "ground_state": {"method": "r²SCAN", "program": "dft", "energy_above_hull_meV_per_atom": 79, "magnetic_order": "none"}, "notes_on_the_results": {"notes": ["The plasma frequency is 5.90 eV at 2° from c, 5.47 at 2° from the normal to the bc plane and 4.94 along b, with a root mean square of 5.45. On their own k-mesh, these sums have 0.34 states per eV and atom at the Fermi level.", "The resistivity times λ is 12.4 × 10⁻¹⁶ Ω m² at 4° from c, 14.0 at 4° from the normal to the bc plane and 16.2 along b, with a harmonic mean of 14.0."]}, "run_times": {"this_property": ["r²SCAN single point with band energies, 8 runs (8 atoms, 288 k-points): from 12 s (bands at 154 k-points) to 22 s (bands at 1,036 k-points) on 16 vCPUs (AMD EPYC), summing to 2.4 min.", "BoltzTraP2, band interpolation and Boltzmann transport, 4 runs (8 atoms, 4 bands): from 8 s (154 irreducible k-points) to 32 s (2,713 irreducible k-points) on 4 vCPUs (Intel Xeon), summing to 59 s.", "Together these used 43 vCPU-minutes."]}}